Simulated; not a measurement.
{"formula": "SrSnSe3", "space_group": "Pnma", "property": "lattice thermal conductivity", "of": {"temperature_K": 300}, "method": {"name": "the phonons' Boltzmann equation with three-phonon, four-phonon and isotope scattering, and wave-like tunnelling between branches, on forces from r²SCAN+rVV10", "program": "The DFT code, phono3py 4.13 and FourPhonon 1.3, with our own scripts for the force constants", "known_error": "In our test of r²SCAN near 300 K on 44 crystals that are bonded in three dimensions, it lay typically 13% above single crystals' measured values and 50% above polycrystals', and one in ten was off by a factor of 2."}, "notes": ["The crystal is taken as perfectly ordered, and any mixing of its elements on one kind of site, as in a solid solution, would usually lower the conductivity, and greatly if their masses differ widely.", "The conductivity is a mean over directions, for the perfect lattice as it is at 0 K, whether or not that survives to this temperature.", "The force constants were fitted to the forces in 70 randomly displaced supercells, with Born charges found by perturbation theory with r²SCAN.", "The strongest bonds set the cubic forces' share, which says little of a loosely held atom.", "The carriers' medians are weighted by the heat that each mode carries, and that of the free path needn't be the product of the other two. These medians follow whichever modes still carry the heat, so more scattering can raise them.", "The carriers' speed along a direction is only its part that way, and the figures that name no direction are of the mean.", "Branches are counted from the lowest at each wavevector.", "The phonons' mesh has 315 wavevectors, and a listed mode's share of the heat is that of all its equivalent wavevectors together. The modes nearest Γ also stand for the longer waves that the mesh misses, so their shares, and those of the lowest frequencies, depend on the mesh.", "Tunnelling between branches is in the conductivity, and is left out of the shares of the heat and of the medians.", "An element's sites are numbered in the order in which the structure lists them.", "Wavevectors q are in the reciprocal axes of the conventional cell.", "The values leave out spin–orbit coupling."], "caution": "The crystal's structure or ground state is in some doubt; see the notes after the results.", "values": {"conductivity_W_per_m_K": 1.7, "conductivity_by_axis_W_per_m_K": {"a": 1.3, "b": 2.7, "c": 1.1}, "isotopically_pure_conductivity_W_per_m_K": 1.7, "conductivity_in_100_nm_grains_W_per_m_K": 1.4, "conductivity_by_axis_within_one_100_nm_grain_W_per_m_K": {"a": 1.1, "b": 2.2, "c": 0.87}, "frequency_below_which_heat_is_carried_in_100_nm_grains_cm-1": {"50%": 52, "90%": 129}, "percent_of_heat_by_the_lowest_three_branches_in_100_nm_grains": 41, "lattice_thermal_diffusivity_mm2_per_s": 1.1, "isochoric_heat_capacity_MJ_per_m3_K": 1.55, "heat_carriers": {"median_free_path_nm": 11, "median_speed_km_per_s": 1.9, "median_lifetime_ps": 5.9, "percent_of_heat_capacity_that_carries_half_the_heat": 1.7}, "heat_carriers_along_the_best_direction": {"median_speed_km_per_s": 1.4, "median_lifetime_ps": 5.0, "percent_of_heat_capacity_that_carries_half_the_heat": 2.1}, "heat_carriers_along_the_worst_direction": {"median_speed_km_per_s": 1.6, "median_lifetime_ps": 11, "percent_of_heat_capacity_that_carries_half_the_heat": 0.26}, "frequency_below_which_heat_is_carried_cm-1": {"50%": 44, "90%": 120}, "percent_of_heat_by_frequency_cm-1": {"0 to 20": 13, "20 to 40": 31, "40 to 60": 21, "60 to 80": 12, "80 to 100": 7, "100 to 120": 5, "120 to 140": 4, "140 to 160": 3, "over 160": 4}, "percent_of_heat_by_branch": {"1": 18, "2": 16, "3": 14, "4": 6, "5": 10, "6": 2, "7 to 60": 34}, "modes_that_carry_the_most_heat": [{"branch": 3, "at": "q = (0, 1/15, 0)", "equivalent_wavevectors": 2, "frequency_cm-1": 23, "speed_km_per_s": 4.1, "lifetime_ps": 37, "percent_of_heat": 3.3}, {"branch": 5, "at": "q = (0, 1/15, 1/3)", "equivalent_wavevectors": 4, "frequency_cm-1": 36, "speed_km_per_s": 3.7, "lifetime_ps": 14, "percent_of_heat": 2.4}, {"branch": 5, "at": "q = (1/7, 1/15, 1/3)", "equivalent_wavevectors": 8, "frequency_cm-1": 42, "speed_km_per_s": 3.6, "lifetime_ps": 8.6, "percent_of_heat": 2.2}, {"branch": 1, "at": "q = (0, 1/15, 0)", "equivalent_wavevectors": 2, "frequency_cm-1": 13, "speed_km_per_s": 2.3, "lifetime_ps": 72, "percent_of_heat": 2.1}, {"branch": 5, "at": "q = (1/7, 0, 1/3)", "equivalent_wavevectors": 4, "frequency_cm-1": 35, "speed_km_per_s": 3.5, "lifetime_ps": 12, "percent_of_heat": 1.8}, {"branch": 2, "at": "q = (0, 0, 1/3)", "equivalent_wavevectors": 2, "frequency_cm-1": 17, "speed_km_per_s": 2.2, "lifetime_ps": 45, "percent_of_heat": 1.8}, {"branch": 3, "at": "q = (0, 0, 1/3)", "equivalent_wavevectors": 2, "frequency_cm-1": 28, "speed_km_per_s": 3.6, "lifetime_ps": 16, "percent_of_heat": 1.7}, {"branch": 3, "at": "q = (1/7, 0, 0)", "equivalent_wavevectors": 2, "frequency_cm-1": 19, "speed_km_per_s": 3.4, "lifetime_ps": 27, "percent_of_heat": 1.7}], "heat_capacity_weighted_anharmonic_linewidth_percent_of_frequency": 2.0, "cubic_forces_at_classical_thermal_displacements_percent_of_harmonic": 20, "four_phonon_percent_of_heat_carrying_phonons_scattering": 7, "tunnelling_percent_of_conductivity": 12}, "structure": {"cell": {"a": 8.562, "b": 4.06, "c": 14.845}, "sites": [["Sr", "4c", 0.0824, 0.25, 0.1768], ["Sn", "4c", 0.3275, 0.25, 0.9397], ["Se", "4c", 0.1958, 0.25, 0.7816], ["Se", "4c", 0.3545, 0.25, 0.503], ["Se", "4c", 0.4697, 0.25, 0.1075]], "relaxed_in": "r²SCAN+rVV10", "starting_structure": "a guess, made by putting other elements into another crystal's structure, and relaxing or resizing it with learned potentials"}, "ground_state": {"method": "r²SCAN+rVV10", "program": "dft", "energy_above_hull_meV_per_atom": 2, "magnetic_order": "none"}, "notes_on_the_results": {"notes": ["The conductivity would be 7% higher without four-phonon scattering, and 1% lower in the relaxation-time approximation.", "Our own correction for the longest sound waves, which phono3py's mesh samples poorly, gives 10% of the conductivity.", "The grains' walls are taken to scatter every phonon. The conductivity in grains includes 0.21 W/(m K) of tunnelling, which was calculated again with the walls' scattering added to the modes' widths. The values by axis within one grain include tunnelling.", "Tunnelling isn't calculated again for the mean values without four-phonon scattering and with one isotope of each element, but is held at 0.21 W/(m K).", "By the fitted force constants, the lowest optical mode at Γ is 41 cm⁻¹, moving the atoms mostly along a, with 56% of its kinetic energy on Se (26% on Se2 and 24% on Se3) and 38% on Sn; and the lowest mode of the waves that double the cell, at q = (0, 0, 1/2), is 24 cm⁻¹, moving the atoms mostly along a, with 53% of its kinetic energy on Se (18% on Se2 and 18% on Se3), 27% on Sn and 20% on Sr. Under 40 cm⁻¹ the fit can be off by tens of cm⁻¹, and can hide a weak instability. A mode can be low because its atoms are heavy, so these shares needn't show which atom is held most loosely.", "A separate calculation of its harmonic spectrum, by frozen waves, found no imaginary mode at its own wavevectors.", "The remaining notes are on the crystal's structure and ground state.", "In r²SCAN+rVV10, a gap as narrow as this crystal's is often half the real one, or less."]}, "run_times": {"this_property": ["Drawing of randomly displaced supercells: 2 s on 4 vCPUs (Intel Xeon).", "r²SCAN+rVV10 single point, 74 runs: from 29 s (60 atoms, 12 k-points) to 2.2 min (100 atoms, 12 k-points) on 16 vCPUs, summing to 99 min.", "r²SCAN DFPT permittivity and Born charges with their ground state (20 atoms, 84 k-points, 480-point k-mesh for the density and further k-points of its own for the field's response): 3.6 min on 16 vCPUs (AMD EPYC).", "phono3py and FourPhonon, phonon Boltzmann transport with three-phonon scattering and randomly sampled four-phonon processes, after a fit of force constants to given forces (20 atoms, 315 three-phonon q-points): 3.2 min on 16 vCPUs (AMD EPYC).", "Together these used 28 vCPU-hours."]}}